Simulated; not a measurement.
{"series": "Diffusion of Si along the Σ17 (530)[001] symmetric tilt boundary of metals", "what_changes": "the host", "about": "These values are gathered from the members' own records, and the series may have further members that aren't given here. A pair of members is compared in the methods that have both. The methods disagree on it if two put it in opposite orders, each by more than any stated margin, and it's otherwise too close to tell if one is within that margin. Signs are counted likewise. A percentage is null where the mean size is within the margin. Agreement between methods doesn't show that they're right.", "quantities": [{"quantity": "activation energy in the easiest direction, in eV", "methods_and_checks": ["r²SCAN forms and saddles in the DFT code, from a learned potential's search, with the other methods as single points on those structures, scaled to their own lattices. They're at 0 K, with one defect in a small periodic cell. Each activation energy counts from the lowest state in its own cell, so a boundary that binds the mover can have a higher one than the crystal and still carry more. H, B, C, N and O were made to travel only as interstitials. This sort missed its lab check, of activation energies in metals. Differences between guests in one metal were off by 0.41 eV, or 148% of their measured size. Differences between metals' self-diffusion were off by 0.50 eV, or 54% of their measured size. Most guests' measurements are of the triple product, which includes segregation, and were compared with the route's top over the guest in the perfect crystal. The median of three of our higher-energy boundaries stood for a polycrystal. Each was taken in its easiest direction, though a real polycrystal needs the harder ones too."], "members": [{"member": "Mo (bcc)", "note": "For Si as an interstitial, or on a site beside an interstitial Mo atom, at the boundary: at its highest point along [001] the two sides have sheared by 0.4 Å, which one defect couldn't do to a wide boundary, so that barrier may depend on the cell's width.", "r²SCAN": 2.06, "PBEsol": 2.03, "RPBE": 1.82}, {"member": "W (bcc)", "note": "For Si as an interstitial, or on a site beside an interstitial W atom, at the boundary: at its highest point along [001] the two sides have sheared by 0.4 Å, which one defect couldn't do to a wide boundary, so that barrier may depend on the cell's width.", "r²SCAN": 2.19, "PBEsol": 2.05, "RPBE": 1.95}], "agreement": {"margin": 0.05, "all methods": {"on_each_member's_sign": {"agree": 2, "disagree": 0}, "on_each_pair's_order": {"agree": 0, "disagree": 0, "too_close_to_tell": 1}}, "PBEsol against r²SCAN": {"on_each_member's_sign": {"agree": 2, "disagree": 0}, "on_each_pair's_order": {"agree": 0, "disagree": 0, "too_close_to_tell": 1}, "mean_difference": -0.085, "mean_absolute_difference_as_percent_of_the_mean_size": 4.0, "mean_absolute_difference_in_changes_between_members_as_percent_of_their_mean_size": 84.6}, "RPBE against r²SCAN": {"on_each_member's_sign": {"agree": 2, "disagree": 0}, "on_each_pair's_order": {"agree": 1, "disagree": 0}, "mean_difference": -0.24, "mean_absolute_difference_as_percent_of_the_mean_size": 11.3, "mean_absolute_difference_in_changes_between_members_as_percent_of_their_mean_size": 0.0}}}, {"quantity": "segregation energy of the lowest state, in eV (negative where it's bound)", "methods_and_checks": ["r²SCAN forms and saddles in the DFT code, from a learned potential's search, with the other methods as single points on those structures, scaled to their own lattices. They're at 0 K, with one defect in a small periodic cell. Each activation energy counts from the lowest state in its own cell, so a boundary that binds the mover can have a higher one than the crystal and still carry more. H, B, C, N and O were made to travel only as interstitials. This sort missed its lab check, of activation energies in metals. Differences between guests in one metal were off by 0.41 eV, or 148% of their measured size. Differences between metals' self-diffusion were off by 0.50 eV, or 54% of their measured size. Most guests' measurements are of the triple product, which includes segregation, and were compared with the route's top over the guest in the perfect crystal. The median of three of our higher-energy boundaries stood for a polycrystal. Each was taken in its easiest direction, though a real polycrystal needs the harder ones too."], "members": [{"member": "Mo (bcc)", "note": "For Si as an interstitial, or on a site beside an interstitial Mo atom, at the boundary: at its highest point along [001] the two sides have sheared by 0.4 Å, which one defect couldn't do to a wide boundary, so that barrier may depend on the cell's width.", "r²SCAN": -0.63, "PBEsol": -0.52, "RPBE": -0.57}, {"member": "W (bcc)", "note": "For Si as an interstitial, or on a site beside an interstitial W atom, at the boundary: at its highest point along [001] the two sides have sheared by 0.4 Å, which one defect couldn't do to a wide boundary, so that barrier may depend on the cell's width.", "r²SCAN": -1.31, "PBEsol": -1.05, "RPBE": -1.17}], "agreement": {"margin": 0.05, "all methods": {"on_each_member's_sign": {"agree": 2, "disagree": 0}, "on_each_pair's_order": {"agree": 1, "disagree": 0}}, "PBEsol against r²SCAN": {"on_each_member's_sign": {"agree": 2, "disagree": 0}, "on_each_pair's_order": {"agree": 1, "disagree": 0}, "mean_difference": 0.185, "mean_absolute_difference_as_percent_of_the_mean_size": 19.1, "mean_absolute_difference_in_changes_between_members_as_percent_of_their_mean_size": 22.1}, "RPBE against r²SCAN": {"on_each_member's_sign": {"agree": 2, "disagree": 0}, "on_each_pair's_order": {"agree": 1, "disagree": 0}, "mean_difference": 0.1, "mean_absolute_difference_as_percent_of_the_mean_size": 10.3, "mean_absolute_difference_in_changes_between_members_as_percent_of_their_mean_size": 11.8}}}, {"quantity": "activation energy in the easiest direction less the perfect crystal's, in eV", "methods_and_checks": ["r²SCAN forms and saddles in the DFT code, from a learned potential's search, with the other methods as single points on those structures, scaled to their own lattices. They're at 0 K, with one defect in a small periodic cell. Each activation energy counts from the lowest state in its own cell, so a boundary that binds the mover can have a higher one than the crystal and still carry more. H, B, C, N and O were made to travel only as interstitials. This sort missed its lab check, of activation energies in metals. Differences between guests in one metal were off by 0.41 eV, or 148% of their measured size. Differences between metals' self-diffusion were off by 0.50 eV, or 54% of their measured size. Most guests' measurements are of the triple product, which includes segregation, and were compared with the route's top over the guest in the perfect crystal. The median of three of our higher-energy boundaries stood for a polycrystal. Each was taken in its easiest direction, though a real polycrystal needs the harder ones too."], "members": [{"member": "Mo (bcc)", "note": "For Si as an interstitial, or on a site beside an interstitial Mo atom, at the boundary: at its highest point along [001] the two sides have sheared by 0.4 Å, which one defect couldn't do to a wide boundary, so that barrier may depend on the cell's width.", "r²SCAN": -2.18, "PBEsol": -2.04, "RPBE": -1.97}, {"member": "W (bcc)", "note": "For Si as an interstitial, or on a site beside an interstitial W atom, at the boundary: at its highest point along [001] the two sides have sheared by 0.4 Å, which one defect couldn't do to a wide boundary, so that barrier may depend on the cell's width.", "r²SCAN": -3.06, "PBEsol": -2.93, "RPBE": -2.74}], "agreement": {"margin": 0.05, "all methods": {"on_each_member's_sign": {"agree": 2, "disagree": 0}, "on_each_pair's_order": {"agree": 1, "disagree": 0}}, "PBEsol against r²SCAN": {"on_each_member's_sign": {"agree": 2, "disagree": 0}, "on_each_pair's_order": {"agree": 1, "disagree": 0}, "mean_difference": 0.135, "mean_absolute_difference_as_percent_of_the_mean_size": 5.2, "mean_absolute_difference_in_changes_between_members_as_percent_of_their_mean_size": 1.1}, "RPBE against r²SCAN": {"on_each_member's_sign": {"agree": 2, "disagree": 0}, "on_each_pair's_order": {"agree": 1, "disagree": 0}, "mean_difference": 0.265, "mean_absolute_difference_as_percent_of_the_mean_size": 10.1, "mean_absolute_difference_in_changes_between_members_as_percent_of_their_mean_size": 12.5}}}, {"quantity": "activation energy of that mover's dilute flux in the easiest direction less the perfect crystal's, in eV (with the segregation energy counted)", "methods_and_checks": ["r²SCAN forms and saddles in the DFT code, from a learned potential's search, with the other methods as single points on those structures, scaled to their own lattices. They're at 0 K, with one defect in a small periodic cell. Each activation energy counts from the lowest state in its own cell, so a boundary that binds the mover can have a higher one than the crystal and still carry more. H, B, C, N and O were made to travel only as interstitials. This sort missed its lab check, of activation energies in metals. Differences between guests in one metal were off by 0.41 eV, or 148% of their measured size. Differences between metals' self-diffusion were off by 0.50 eV, or 54% of their measured size. Most guests' measurements are of the triple product, which includes segregation, and were compared with the route's top over the guest in the perfect crystal. The median of three of our higher-energy boundaries stood for a polycrystal. Each was taken in its easiest direction, though a real polycrystal needs the harder ones too."], "members": [{"member": "Mo (bcc)", "note": "For Si as an interstitial, or on a site beside an interstitial Mo atom, at the boundary: at its highest point along [001] the two sides have sheared by 0.4 Å, which one defect couldn't do to a wide boundary, so that barrier may depend on the cell's width.", "r²SCAN": -2.81, "PBEsol": -2.56, "RPBE": -2.54}, {"member": "W (bcc)", "note": "For Si as an interstitial, or on a site beside an interstitial W atom, at the boundary: at its highest point along [001] the two sides have sheared by 0.4 Å, which one defect couldn't do to a wide boundary, so that barrier may depend on the cell's width.", "r²SCAN": -4.38, "PBEsol": -3.98, "RPBE": -3.91}], "agreement": {"margin": 0.05, "all methods": {"on_each_member's_sign": {"agree": 2, "disagree": 0}, "on_each_pair's_order": {"agree": 1, "disagree": 0}}, "PBEsol against r²SCAN": {"on_each_member's_sign": {"agree": 2, "disagree": 0}, "on_each_pair's_order": {"agree": 1, "disagree": 0}, "mean_difference": 0.325, "mean_absolute_difference_as_percent_of_the_mean_size": 9.0, "mean_absolute_difference_in_changes_between_members_as_percent_of_their_mean_size": 9.6}, "RPBE against r²SCAN": {"on_each_member's_sign": {"agree": 2, "disagree": 0}, "on_each_pair's_order": {"agree": 1, "disagree": 0}, "mean_difference": 0.37, "mean_absolute_difference_as_percent_of_the_mean_size": 10.3, "mean_absolute_difference_in_changes_between_members_as_percent_of_their_mean_size": 12.7}}}]}